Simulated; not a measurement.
{"material": "amorphous Si₃₆Ta₂₉Al₂₇Ti₈ oxide", "family": "silicate, aluminate and oxynitride glasses", "design": {"Al": 27, "Mg": 0, "Sr": 0, "La": 0, "Y": 0, "Sc": 0, "Ta": 29, "Ti": 8, "nitrogen": 0}, "nominal_atomic_percent": {"Si": 11.96, "Ta": 9.63, "Al": 8.97, "Ti": 2.66, "O": 66.78}, "method": "One small cell of this glass, which a learned potential quenched from the melt. r²SCAN in the DFT code relaxed the atoms without spin, in a cell whose volume the potential had set, and HSE06 was run on the result. A gap lies between a cell's highest filled and lowest empty levels at Γ, so tail and defect states count. The formation energy is from the elements' crystals and O₂ and N₂ molecules, with no correction. The quench is many orders of magnitude faster than any real melt's, and the glass has no hydrogen or pores, so a deposited film may be denser or lighter. This composition may crystallise or unmix when it is really melted.", "check_against_measurements": "None of these values has been checked against measurements.", "atoms_in_the_cell": {"Al": 8, "O": 54, "Si": 9, "Ta": 8, "Ti": 2}, "shows_crystalline_order": false, "formation_energy_ev_per_atom": -2.99, "r2scan_gap_ev": 3.624, "hse06_gap_ev": 4.987, "relaxation": {"converged": true, "steps": 7, "energy_change_ev": -0.183, "largest_force_left_ev_per_angstrom": 0.032}, "structure_from_the_learned_potential": {"cubic_cell_side_angstrom": 10.629, "positions_angstrom": {"Al": [[5.305, 1.1, 7.312], [6.074, 6.095, 5.518], [3.005, 1.355, 5.477], [4.678, 4.527, 10.34], [1.802, 7.636, 7.083], [8.375, 4.934, 6.487], [6.6, 3.792, 8.106], [1.421, 2.344, 9.195]], "O": [[2.269, 4.327, 3.44], [4.992, 7.62, 1.66], [9.566, 9.138, 10.347], [0.415, 6.664, 10.51], [8.573, 1.412, 3.064], [2.232, 1.783, 2.599], [8.957, 3.388, 5.83], [2.274, 3.53, 8.231], [5.051, 1.081, 9.024], [9.74, 6.377, 3.477], [4.132, 0.808, 4.277], [6.578, 4.921, 6.727], [6.14, 10.01, 3.304], [1.696, 2.394, 5.041], [9.001, 1.707, 8.414], [1.264, 10.166, 0.796], [4.788, 5.878, 4.364], [7.573, 5.722, 4.654], [3.476, 7.992, 7.046], [7.352, 0.219, 0.089], [1.455, 6.703, 5.324], [0.021, 3.024, 2.953], [1.526, 6.187, 8.03], [8.353, 4.128, 2.724], [9.15, 2.611, 0.751], [5.203, 10.111, 6.817], [5.819, 5.804, 10.613], [2.335, 0.039, 6.352], [4.8, 4.075, 8.51], [9.392, 6.362, 6.404], [5.023, 3.077, 0.634], [7.11, 8.183, 0.188], [9.008, 8.893, 4.558], [8.395, 4.385, 8.284], [10.095, 0.613, 6.184], [8.521, 9.52, 2.025], [2.568, 8.043, 0.518], [0.242, 3.669, 9.642], [5.99, 7.623, 6.297], [2.435, 1.899, 10.514], [4.606, 0.492, 1.002], [2.742, 7.006, 2.959], [4.291, 8.801, 4.745], [2.996, 5.065, 10.424], [0.841, 0.889, 8.558], [0.456, 8.617, 6.326], [7.0, 2.974, 9.721], [1.287, 8.827, 8.594], [7.596, 0.528, 5.392], [4.012, 2.258, 6.705], [3.354, 4.811, 6.208], [6.678, 2.209, 7.163], [7.36, 6.461, 2.106], [3.457, 9.541, 2.511]], "Si": [[8.264, 5.673, 3.187], [4.749, 8.652, 6.327], [1.493, 2.892, 3.546], [9.168, 2.775, 2.363], [3.61, 3.744, 7.367], [3.434, 7.968, 1.874], [4.555, 10.003, 3.729], [8.12, 9.433, 0.457], [6.318, 6.974, 0.953]], "Ta": [[8.594, 1.708, 6.523], [2.939, 5.756, 4.445], [0.806, 8.591, 10.36], [1.361, 5.288, 9.599], [7.974, 10.313, 3.684], [10.125, 7.413, 5.108], [2.724, 0.675, 1.216], [5.875, 1.502, 10.578]], "Ti": [[0.809, 10.403, 7.162], [8.922, 3.067, 9.581]]}}, "structure_relaxed_by_dft": {"cubic_cell_side_angstrom": 10.629, "positions_angstrom": {"Al": [[5.327, 1.1, 7.315], [6.054, 6.095, 5.506], [2.994, 1.347, 5.49], [4.676, 4.56, 10.31], [1.799, 7.626, 7.074], [8.347, 4.914, 6.397], [6.616, 3.797, 8.09], [1.415, 2.357, 9.211]], "O": [[2.247, 4.323, 3.426], [5.001, 7.602, 1.633], [9.581, 9.146, 10.365], [0.453, 6.686, 10.479], [8.504, 1.413, 3.048], [2.243, 1.775, 2.631], [8.947, 3.361, 5.746], [2.283, 3.542, 8.257], [5.029, 1.131, 9.032], [9.721, 6.378, 3.505], [4.127, 0.796, 4.3], [6.567, 4.917, 6.712], [6.135, 9.992, 3.368], [1.694, 2.389, 5.048], [9.035, 1.706, 8.433], [1.277, 10.219, 0.788], [4.769, 5.869, 4.355], [7.562, 5.684, 4.652], [3.48, 7.953, 7.064], [7.337, 0.203, 0.073], [1.458, 6.717, 5.319], [0.003, 2.973, 2.974], [1.467, 6.161, 7.989], [8.359, 4.126, 2.705], [9.139, 2.592, 0.75], [5.192, 10.108, 6.842], [5.868, 5.792, 10.59], [2.311, 0.026, 6.36], [4.812, 4.084, 8.476], [9.371, 6.368, 6.368], [5.006, 3.101, 0.58], [7.137, 8.174, 0.174], [9.01, 8.889, 4.571], [8.419, 4.333, 8.206], [10.157, 0.682, 6.232], [8.487, 9.514, 2.038], [2.559, 8.071, 0.543], [0.244, 3.694, 9.652], [5.998, 7.621, 6.295], [2.432, 1.953, 10.55], [4.603, 0.517, 0.999], [2.768, 6.984, 2.946], [4.26, 8.789, 4.786], [3.004, 5.143, 10.388], [0.882, 0.871, 8.611], [0.431, 8.619, 6.379], [7.011, 2.977, 9.697], [1.321, 8.822, 8.637], [7.645, 0.513, 5.418], [4.013, 2.24, 6.709], [3.322, 4.763, 6.163], [6.71, 2.193, 7.176], [7.36, 6.468, 2.116], [3.482, 9.538, 2.525]], "Si": [[8.259, 5.665, 3.185], [4.752, 8.635, 6.353], [1.485, 2.886, 3.556], [9.15, 2.756, 2.358], [3.607, 3.737, 7.354], [3.456, 7.975, 1.874], [4.536, 9.983, 3.766], [8.123, 9.44, 0.46], [6.34, 6.973, 0.941]], "Ta": [[8.613, 1.723, 6.523], [2.93, 5.754, 4.426], [0.816, 8.62, 10.383], [1.362, 5.301, 9.573], [7.963, 10.301, 3.705], [10.134, 7.422, 5.11], [2.728, 0.715, 1.215], [5.864, 1.522, 10.577]], "Ti": [[0.808, 10.409, 7.199], [8.901, 3.064, 9.569]]}}, "run_times": ["a learned potential's quench at 7 K/ps in LAMMPS, 4 melts to a run, 4 runs (397 to 400 atoms): 3,575 to 4,435 s each on 4 vCPUs (AMD EPYC).", "a learned potential's quench of 6 small cells in LAMMPS (78 atoms): 189 s on 4 vCPUs (AMD EPYC).", "r²SCAN relaxation, 6 runs (78 to 81 atoms): 28 to 160 s each on 16 vCPUs (AMD EPYC, Intel Xeon).", "r²SCAN single point, 6 runs (78 to 81 atoms): 9 to 13 s each on 16 vCPUs (AMD EPYC, Intel Xeon).", "HSE06 single point, 6 runs (78 to 81 atoms): 19 to 38 s each on 16 vCPUs (AMD EPYC, Intel Xeon)."]}